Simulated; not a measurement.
{"series": "Adsorption of Hf(MeCp)2Me(OMe) on Si(100)", "what_changes": "how the surface is ended", "about": "These values are gathered from the members' own records, and the series may have further members that aren't given here. A pair of members is compared in the methods that have both. The methods disagree on it if two put it in opposite orders, each by more than any stated margin, and it's otherwise too close to tell if one is within that margin. Signs are counted likewise. A percentage is null where the mean size is within the margin. Agreement between methods doesn't show that they're right.", "quantities": [{"quantity": "adsorption energy, in eV", "methods_and_checks": ["Plane-wave PAW DFT, with one adsorbate in a periodic slab's cell. A learned potential proposed the poses, r²SCAN+rVV10 relaxed the best, and the other functionals took its lowest structure, which they relaxed again on metals and left as it was elsewhere, so another form may be lower in them. Each value is for the lowest structure found in which the adsorbate stays whole, counted from the clean slab and the free adsorbate, and is negative for binding. A member that reacted in every start, or in effect in its lowest structure, is missing. Reactions weren't searched for and no barrier was calculated, so a member with no remark on a lower product may be only metastable too. Members can also differ in their cell, as each one's coverage shows, and unlike surfaces in their slab's thickness and in how fully they're ended."], "members": [{"member": "Si(100)-(2×1), with one Cl on each dimer atom", "note": "0.4 per nm²; no bond to the surface; the search also met a lower product of a reaction, at -1.88 eV in r²SCAN+rVV10; its class is unchecked against measurements", "r²SCAN+rVV10": -0.6, "rev-vdW-DF2": -0.53, "RPBE-D3": -0.53, "HSE06-D3": -0.66, "ωB97M-V": -0.68}, {"member": "Si(100)-(2×1), with one H on each dimer atom", "note": "0.4 per nm²; no bond to the surface; its class is unchecked against measurements", "r²SCAN+rVV10": -0.63, "rev-vdW-DF2": -0.61, "RPBE-D3": -0.58, "HSE06-D3": -0.79, "ωB97M-V": -0.8}, {"member": "Si(100)-(2×1), with one OH and one H on each dimer, and every OH on the same side of the row", "note": "0.4 per nm²; hydrogen-bonded; counted from a metastable form of the clean slab; its class is unchecked against measurements", "r²SCAN+rVV10": -0.95, "rev-vdW-DF2": -0.85, "RPBE-D3": -0.84, "HSE06-D3": -1.0, "ωB97M-V": -1.03}], "agreement": {"margin": 0.05, "all methods": {"on_each_member's_sign": {"agree": 3, "disagree": 0}, "on_each_pair's_order": {"agree": 2, "disagree": 0, "too_close_to_tell": 1}}, "rev-vdW-DF2 against r²SCAN+rVV10": {"on_each_member's_sign": {"agree": 3, "disagree": 0}, "on_each_pair's_order": {"agree": 2, "disagree": 0, "too_close_to_tell": 1}, "mean_difference": 0.0633, "mean_absolute_difference_as_percent_of_the_mean_size": 8.7, "mean_absolute_difference_in_changes_between_members_as_percent_of_their_mean_size": 22.9}, "RPBE-D3 against r²SCAN+rVV10": {"on_each_member's_sign": {"agree": 3, "disagree": 0}, "on_each_pair's_order": {"agree": 2, "disagree": 0, "too_close_to_tell": 1}, "mean_difference": 0.0767, "mean_absolute_difference_as_percent_of_the_mean_size": 10.6, "mean_absolute_difference_in_changes_between_members_as_percent_of_their_mean_size": 17.1}, "HSE06-D3 against r²SCAN+rVV10": {"on_each_member's_sign": {"agree": 3, "disagree": 0}, "on_each_pair's_order": {"agree": 2, "disagree": 0, "too_close_to_tell": 1}, "mean_difference": -0.09, "mean_absolute_difference_as_percent_of_the_mean_size": 12.4, "mean_absolute_difference_in_changes_between_members_as_percent_of_their_mean_size": 31.4}, "ωB97M-V against r²SCAN+rVV10": {"on_each_member's_sign": {"agree": 3, "disagree": 0}, "on_each_pair's_order": {"agree": 2, "disagree": 0, "too_close_to_tell": 1}, "mean_difference": -0.11, "mean_absolute_difference_as_percent_of_the_mean_size": 15.1, "mean_absolute_difference_in_changes_between_members_as_percent_of_their_mean_size": 25.7}}}]}